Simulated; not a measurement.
{"material": "amorphous Si₆₁La₃₂Al₇ oxide", "family": "silicate, aluminate and oxynitride glasses", "design": {"Al": 7, "Mg": 0, "Sr": 0, "La": 32, "Y": 0, "Sc": 0, "Ta": 0, "Ti": 0, "nitrogen": 0}, "nominal_atomic_percent": {"Si": 21.75, "La": 11.41, "Al": 2.5, "O": 64.35}, "method": "One small cell of this glass, which a learned potential quenched from the melt. r²SCAN in the DFT code relaxed the atoms without spin, in a cell whose volume the potential had set, and HSE06 was run on the result. A gap lies between a cell's highest filled and lowest empty levels at Γ, so tail and defect states count. The formation energy is from the elements' crystals and O₂ and N₂ molecules, with no correction. The quench is many orders of magnitude faster than any real melt's, and the glass has no hydrogen or pores, so a deposited film may be denser or lighter. This composition may crystallise or unmix when it is really melted.", "check_against_measurements": "None of these values has been checked against measurements.", "atoms_in_the_cell": {"Al": 2, "La": 8, "O": 51, "Si": 18}, "shows_crystalline_order": false, "formation_energy_ev_per_atom": -3.185, "r2scan_gap_ev": 4.684, "hse06_gap_ev": 6.078, "relaxation": {"converged": true, "steps": 10, "energy_change_ev": -0.171, "largest_force_left_ev_per_angstrom": 0.017}, "structure_from_the_learned_potential": {"cubic_cell_side_angstrom": 10.492, "positions_angstrom": {"Al": [[2.278, 0.566, 8.094], [3.737, 9.574, 9.948]], "La": [[10.352, 4.264, 5.203], [7.962, 9.43, 9.169], [6.958, 6.036, 6.313], [3.92, 3.34, 5.776], [4.006, 6.383, 3.506], [10.268, 1.281, 1.62], [1.633, 9.417, 4.966], [7.782, 2.795, 8.031]], "O": [[4.917, 4.774, 7.397], [5.611, 1.974, 7.221], [3.444, 1.598, 3.293], [5.652, 9.826, 6.621], [7.675, 3.487, 5.688], [2.034, 9.552, 9.205], [5.0, 6.934, 1.595], [8.187, 7.478, 7.784], [5.708, 0.771, 1.937], [2.875, 6.227, 8.307], [4.885, 10.076, 4.137], [8.748, 0.077, 2.766], [5.188, 8.63, 9.923], [6.274, 3.076, 0.856], [1.206, 10.204, 2.679], [10.1, 10.171, 10.311], [3.169, 4.132, 3.457], [9.823, 8.444, 4.157], [5.294, 6.071, 9.574], [3.322, 0.926, 6.448], [0.874, 0.196, 7.096], [1.203, 8.256, 0.776], [9.136, 7.067, 2.084], [7.598, 5.174, 1.223], [0.478, 6.005, 3.774], [10.035, 2.493, 6.7], [8.557, 5.041, 7.86], [6.777, 0.901, 9.908], [9.398, 6.106, 10.028], [0.28, 6.086, 7.431], [8.89, 2.893, 0.629], [9.741, 0.206, 5.21], [7.428, 9.398, 4.757], [8.579, 6.106, 4.624], [5.817, 2.051, 4.274], [10.263, 8.061, 8.904], [2.223, 2.821, 1.186], [7.787, 3.341, 3.052], [7.279, 7.498, 0.245], [3.306, 9.788, 1.104], [2.11, 4.802, 6.18], [4.069, 0.101, 8.547], [0.946, 2.666, 3.466], [2.169, 7.502, 6.062], [2.063, 1.959, 9.146], [4.274, 1.726, 0.031], [5.488, 7.641, 5.074], [8.686, 0.566, 7.652], [5.717, 4.628, 4.491], [3.523, 4.117, 9.692], [2.584, 8.165, 3.13]], "Si": [[3.008, 2.678, 10.222], [5.615, 7.251, 0.165], [7.699, 3.596, 1.422], [5.869, 9.196, 5.116], [9.953, 0.896, 6.698], [4.145, 5.288, 8.737], [5.811, 1.558, 0.506], [8.858, 9.8, 4.142], [0.636, 8.97, 9.896], [9.42, 6.494, 8.384], [2.1, 9.09, 1.891], [8.446, 6.447, 0.775], [4.965, 0.998, 3.333], [9.631, 6.865, 3.632], [1.871, 6.219, 6.998], [2.427, 2.854, 2.836], [6.79, 3.402, 4.346], [4.793, 0.604, 7.186]]}}, "structure_relaxed_by_dft": {"cubic_cell_side_angstrom": 10.492, "positions_angstrom": {"Al": [[2.241, 0.504, 8.119], [3.731, 9.49, 9.929]], "La": [[10.282, 4.417, 5.412], [7.999, 9.415, 9.218], [6.953, 6.064, 6.261], [3.905, 3.362, 5.81], [3.96, 6.364, 3.502], [10.232, 1.328, 1.679], [1.666, 9.488, 4.95], [7.807, 2.766, 8.011]], "O": [[4.949, 4.805, 7.375], [5.557, 1.971, 7.251], [3.457, 1.584, 3.22], [5.593, 9.842, 6.575], [7.655, 3.486, 5.672], [2.016, 9.481, 9.202], [4.951, 6.899, 1.585], [8.173, 7.447, 7.811], [5.768, 0.84, 1.908], [2.971, 6.319, 8.339], [4.921, 10.076, 4.066], [8.707, 0.042, 2.76], [5.184, 8.543, 9.885], [6.257, 3.14, 0.772], [1.248, 10.239, 2.675], [10.118, 10.214, 10.315], [3.187, 4.118, 3.466], [9.833, 8.442, 4.136], [5.352, 5.981, 9.618], [3.274, 0.909, 6.471], [0.828, 0.15, 7.117], [1.202, 8.273, 0.823], [9.258, 7.037, 2.026], [7.589, 5.199, 1.361], [0.519, 6.023, 3.855], [10.003, 2.451, 6.754], [8.691, 5.029, 7.656], [6.791, 0.937, 9.872], [9.283, 5.969, 9.971], [0.351, 6.183, 7.468], [8.871, 2.926, 0.631], [9.742, 0.224, 5.177], [7.439, 9.37, 4.807], [8.577, 6.122, 4.558], [5.763, 2.06, 4.296], [10.182, 8.044, 9.03], [2.241, 2.858, 1.166], [7.721, 3.266, 3.032], [7.28, 7.478, 0.295], [3.343, 9.74, 1.088], [2.181, 4.922, 6.211], [4.054, 0.059, 8.56], [0.972, 2.639, 3.464], [2.208, 7.632, 6.138], [2.045, 1.907, 9.154], [4.285, 1.739, 10.485], [5.457, 7.652, 5.054], [8.623, 0.506, 7.601], [5.706, 4.635, 4.499], [3.498, 4.08, 9.575], [2.595, 8.182, 3.155]], "Si": [[3.0, 2.671, 10.199], [5.627, 7.199, 0.183], [7.672, 3.605, 1.42], [5.857, 9.203, 5.087], [9.921, 0.851, 6.693], [4.185, 5.29, 8.73], [5.818, 1.606, 0.464], [8.854, 9.782, 4.135], [0.616, 8.971, 9.96], [9.423, 6.47, 8.369], [2.118, 9.105, 1.91], [8.45, 6.41, 0.782], [4.976, 1.013, 3.291], [9.679, 6.864, 3.604], [1.945, 6.328, 7.044], [2.432, 2.856, 2.822], [6.757, 3.395, 4.336], [4.751, 0.593, 7.194]]}}, "run_times": ["a learned potential's quench at 7 K/ps in LAMMPS, 4 melts to a run, 4 runs (401 atoms): 3,905 to 4,040 s each on 4 vCPUs (AMD EPYC).", "a learned potential's quench of 6 small cells in LAMMPS (81 atoms): 223 s on 4 vCPUs (AMD EPYC).", "r²SCAN relaxation, 6 runs (79 to 84 atoms): 51 to 124 s each on 16 vCPUs (AMD EPYC, Intel Xeon).", "r²SCAN single point, 6 runs (79 to 84 atoms): 5 to 14 s each on 16 vCPUs (AMD EPYC, Intel Xeon).", "HSE06 single point, 6 runs (79 to 84 atoms): 13 to 23 s each on 16 vCPUs (AMD EPYC)."]}